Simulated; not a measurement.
{"title": "Ordered monolayers of R–SH (R = 1H,1H,2H,2H-perfluorodecyl) on bare Al(111)", "method": "Plane-wave PAW DFT in VASP 6.6.1, at 0 K with no vibrations. rev-vdW-DF2 relaxed the structures, and r²SCAN+rVV10, optB88-vdW and BEEF-vdW are single points on those. The three vdW-DFs use VASP's recommended PAW datasets at 500 eV, and r²SCAN+rVV10 harder ones at 600 eV. The single points have real-space projectors, a dipole correction and on a metal a finer mesh of k-points than the relaxations. Smearing is Gaussian, of 0.15 eV on a metal and otherwise 0.03, and energies are extrapolated to none. At each density, rigid molecules with extended chains were packed from random starts, the learned potential PET-MAD-S with D3 relaxed and varied the best of those, and DFT relaxed the lowest few. The free molecule is the lowest of up to four conformers, with its chain extended.", "known_errors": "This kind of calculation missed our marks against measured monolayers, each of which was compared at its measured density, or else at the one with the lowest energy per molecule. For 33 layers the change of work function was off by 0.5 to 0.6 eV (69 to 87%, by the functional), mostly too negative, which is about as poor as guessing one value. Only 8 of those were measured from a clean face, and there rev-vdW-DF2 was off by 0.4 eV (56%). The tilts of 22 were off by 23° (109%), mostly too large. The thicknesses of 13 were off by 18%, and the densities of 18 by 19%, both mostly too small. The energies are unchecked. A second, harder search of 55 random layers found a packing over 0.1 eV lower for 3 of them, by up to 0.3 eV (16%). It moved their changes of work function, which depend strongly on the packing, by about 0.14 eV (12%) on average, and by up to 1.6 eV. Finer k-points moved 16 layers' energies by at most 0.02 eV (0.3% on average). The layer is a perfect crystal with at most three molecules in its cell, on a flat face. So small a cell can space the heads unevenly, which overstates a layer's crowding. A real layer has disordered chains, domains and pinholes, and may rebuild the face, as thiolates do on Cu, Ag and Au by binding adatoms. The search started from the stated form of the head, with acidic protons free to move, so another form may be lower. No barrier to forming the layer, or to its falling apart, was calculated. The energies leave out the entropy that a gas loses on binding, and any solvent, so they don't by themselves say which density forms. ", "face": {"name": "bare Al(111)", "made": "The slab was cut from the bulk crystal, with 4 atomic layers. The lowest 2 are held at the bulk's places. It keeps the lattice constants of r²SCAN+rVV10, and was relaxed again in each layer's own cell.", "known_error": "This slab is thin: in single points with six more planes, three layers bound 0.05 to 0.14 eV (3 to 4%) more weakly, and their changes of work function were up to 0.1 eV (8%) more negative."}, "molecule": {"formula": "C₁₀H₅F₁₇S", "smiles": "SCCC(F)(F)C(F)(F)C(F)(F)C(F)(F)C(F)(F)C(F)(F)C(F)(F)C(F)(F)F", "R": "1H,1H,2H,2H-perfluorodecyl"}, "equation": "R–SH → RS* + ½ H₂", "notation": "* marks what is on the face, and a negative energy is downhill from the clean face and the gas. A tilt is from the face's normal, and the thickness runs from the clean face's highest atom to each molecule's highest, both other than H, and is averaged over the cell's molecules. The change of work function is that of the vacuum level over the face, against that under the slab.", "layers": [{"molecules_per_nm²": 3.63, "area_per_molecule_Å²": 27.6, "molecules_in_the_cell": 1, "k_points": "8×8", "energy_of_the_equation_per_molecule_eV": {"rev-vdW-DF2": -1.82, "r²SCAN+rVV10": -1.97, "optB88-vdW": -2.36, "BEEF-vdW": -1.85}, "energy_per_area_in_rev-vdW-DF2_eV_per_nm²": -6.6, "change_of_work_function_eV": {"rev-vdW-DF2": 0.48, "r²SCAN+rVV10": 0.42, "optB88-vdW": 0.54, "BEEF-vdW": 0.57}, "work_function_of_the_clean_slab_eV": {"rev-vdW-DF2": 4.27, "r²SCAN+rVV10": 4.17, "optB88-vdW": 4.23, "BEEF-vdW": 4.28}, "tilt_of_each_tail_degrees": [30], "thickness_Å": 14.2, "gauche_bonds_within_the_cell's_tails": 0, "each_molecule's_bonds_to_the_face_Å": ["S–Al 2.45, S–Al 2.48"], "packings_relaxed_with_the_potential": 59, "DFT's_other_packings_above_it_eV_per_molecule": [0.01, 0.03]}, {"molecules_per_nm²": 2.9, "area_per_molecule_Å²": 34.4, "molecules_in_the_cell": 1, "k_points": "6×9", "energy_of_the_equation_per_molecule_eV": {"rev-vdW-DF2": -1.76, "r²SCAN+rVV10": -1.91, "optB88-vdW": -2.32, "BEEF-vdW": -1.68}, "energy_per_area_in_rev-vdW-DF2_eV_per_nm²": -5.1, "change_of_work_function_eV": {"rev-vdW-DF2": 0.25, "r²SCAN+rVV10": 0.2, "optB88-vdW": 0.29, "BEEF-vdW": 0.31}, "work_function_of_the_clean_slab_eV": {"rev-vdW-DF2": 4.24, "r²SCAN+rVV10": 4.13, "optB88-vdW": 4.2, "BEEF-vdW": 4.26}, "tilt_of_each_tail_degrees": [49], "thickness_Å": 11.6, "gauche_bonds_within_the_cell's_tails": 0, "each_molecule's_bonds_to_the_face_Å": ["S–Al 2.46, S–Al 2.46"], "packings_relaxed_with_the_potential": 71, "DFT's_other_packings_above_it_eV_per_molecule": [0.02, 0.27]}, {"molecules_per_nm²": 2.42, "area_per_molecule_Å²": 41.3, "molecules_in_the_cell": 1, "k_points": "6×8", "energy_of_the_equation_per_molecule_eV": {"rev-vdW-DF2": -1.86, "r²SCAN+rVV10": -1.96, "optB88-vdW": -2.33, "BEEF-vdW": -1.84}, "energy_per_area_in_rev-vdW-DF2_eV_per_nm²": -4.5, "change_of_work_function_eV": {"rev-vdW-DF2": 0.13, "r²SCAN+rVV10": 0.09, "optB88-vdW": 0.16, "BEEF-vdW": 0.2}, "work_function_of_the_clean_slab_eV": {"rev-vdW-DF2": 4.27, "r²SCAN+rVV10": 4.16, "optB88-vdW": 4.21, "BEEF-vdW": 4.27}, "tilt_of_each_tail_degrees": [54], "thickness_Å": 10.9, "gauche_bonds_within_the_cell's_tails": 0, "each_molecule's_bonds_to_the_face_Å": ["S–Al 2.46, S–Al 2.47"], "packings_relaxed_with_the_potential": 79, "DFT's_other_packings_above_it_eV_per_molecule": [0.0, 0.18]}], "between_the_densities": {"molecules_per_nm²_with_the_lowest_energy_per_molecule": {"rev-vdW-DF2": 2.42, "r²SCAN+rVV10": 3.63, "optB88-vdW": 3.63, "BEEF-vdW": 3.63}, "one_density_is_within_0.05_eV_of_the_lowest_in_every_method": true, "energy_of_each_added_molecule_eV": {"from 2.42 to 2.90 per nm²": {"rev-vdW-DF2": -1.3, "r²SCAN+rVV10": -1.7, "optB88-vdW": -2.2, "BEEF-vdW": -0.9}, "from 2.90 to 3.63 per nm²": {"rev-vdW-DF2": -2.0, "r²SCAN+rVV10": -2.2, "optB88-vdW": -2.5, "BEEF-vdW": -2.5}}, "note": "An added molecule's energy is a small difference between two layers, which magnifies their errors several times."}, "structure_of_one_layer": {"molecules_per_nm²": 3.63, "cell_Å": [[2.82, 4.885, 0.0], [-2.82, 4.885, 0.0], [0.0, 0.0, 42.0]], "atoms_Å": ["Al -1.41 4.07 1.00 held", "Al 0.00 3.26 3.30 held", "Al 1.39 2.48 5.64", "Al -0.00 6.57 7.89", "Al 0.00 1.63 1.00 held", "Al -1.41 5.70 3.30 held", "Al -0.00 4.89 5.67", "Al 1.40 4.20 8.31", "Al 0.00 6.51 1.00 held", "Al 1.41 5.70 3.30 held", "Al 0.00 -0.02 5.81", "Al -1.41 4.18 8.35", "Al 1.41 4.07 1.00 held", "Al 0.00 8.14 3.30 held", "Al -1.39 2.48 5.64", "Al 0.00 1.81 8.00", "S -2.87 4.34 10.34", "C -3.10 2.69 11.14", "C -2.60 2.68 12.59", "C -3.03 1.38 13.26", "F -2.55 0.29 12.54", "F -4.41 1.28 13.26", "C -2.52 1.24 14.73", "F -2.89 2.38 15.40", "F -1.16 1.18 14.68", "C -3.04 0.00 15.53", "F -4.40 0.09 15.61", "F -2.71 -1.13 14.83", "C -2.47 -0.13 16.99", "F -2.76 1.02 17.67", "F -1.11 -0.27 16.90", "C -3.03 -1.34 17.81", "F -4.38 -1.22 17.90", "F -2.73 -2.49 17.13", "C -2.46 -1.47 19.27", "F -1.11 -1.61 19.21", "F -2.76 -0.32 19.96", "C -3.03 -2.68 20.09", "F -2.73 -3.84 19.44", "F -4.39 -2.55 20.18", "C -2.49 -2.81 21.55", "F -2.82 -1.73 22.29", "F -3.06 -3.91 22.10", "F -1.15 -2.97 21.57", "H -2.56 1.93 10.55", "H -4.17 2.46 11.10", "H -3.04 3.51 13.17", "H -1.51 2.76 12.64"]}, "run_times": ["rev-vdW-DF2 relaxation of a molecule in VASP, with the learned potential PET-MAD-S choosing the steps, 2 runs (33 atoms): 560 to 885 s each on 32 vCPUs (AMD EPYC).", "single points of a molecule in VASP, in rev-vdW-DF2, optB88-vdW, BEEF-vdW (33 atoms): 979 s on 32 vCPUs (AMD EPYC).", "single points of a molecule in VASP, in r²SCAN+rVV10 (33 atoms): 434 s on 32 vCPUs (AMD EPYC).", "rev-vdW-DF2 relaxation of a molecule in VASP, with the learned potential PET-MAD-S choosing the steps (2 atoms): 160 s on 8 vCPUs (AMD EPYC).", "single points of a molecule in VASP, in rev-vdW-DF2, optB88-vdW, BEEF-vdW (2 atoms): 206 s on 8 vCPUs (AMD EPYC).", "single points of a molecule in VASP, in r²SCAN+rVV10 (2 atoms): 183 s on 8 vCPUs (AMD EPYC).", "search over packings with the learned potential PET-MAD-S and D3, 3 runs (48 to 56 atoms): 266 to 314 s each on 16 vCPUs (AMD EPYC, Intel Xeon).", "rev-vdW-DF2 relaxation in VASP, with the learned potential PET-MAD-S choosing the steps, 11 runs (16 to 48 atoms): 390 to 2,352 s each on 16 vCPUs (AMD EPYC, Intel Xeon).", "single points in VASP, in rev-vdW-DF2, optB88-vdW, BEEF-vdW, 7 runs (16 to 48 atoms): 544 to 1,555 s each on 16 vCPUs (AMD EPYC).", "single points in VASP, in r²SCAN+rVV10, 6 runs (16 to 56 atoms): 755 to 2,138 s each on 32 vCPUs (AMD EPYC, Intel Xeon).", "single points in VASP, in rev-vdW-DF2, with spin (48 atoms): 756 s on 16 vCPUs (Intel Xeon).", "rev-vdW-DF2 relaxation in VASP, with the learned potential PET-MAD-S choosing the steps, 6 runs (52 to 56 atoms): 1,044 to 4,491 s each on 32 vCPUs (AMD EPYC, Intel Xeon).", "single points in VASP, in rev-vdW-DF2, optB88-vdW, BEEF-vdW, 3 runs (52 to 56 atoms): 1,343 to 1,818 s each on 32 vCPUs (AMD EPYC).", "single points in VASP, in rev-vdW-DF2, with spin, 2 runs (52 to 56 atoms): 332 to 502 s each on 32 vCPUs (AMD EPYC)."]}